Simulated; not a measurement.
{"subject": "Diffusion of C as an interstitial along the Σ9 (221)[1-10] symmetric tilt boundary of NiAl (CsCl type)", "series": ["Interstitials diffusing along the Σ9 (221)[1-10] symmetric tilt boundary of NiAl (CsCl type), in which the moving element changes", "Diffusion of C as an interstitial along grain boundaries of NiAl (CsCl type), in which the boundary changes"], "method": "Plane-wave PAW r²SCAN, at a cutoff of 480 eV, with no spin–orbit coupling, zero-point energy, tunnelling or entropy. The periodic cell has 168 sites and one defect, 8.6 Å from its images. Its size is fixed, as are the atoms at its second boundary, 13.9 Å away. The perfect crystal's cell has 128 sites, and meshes that are about as dense. A learned potential proposed the defect's forms and the hops between them, some of several atoms at once, within about 4.5 Å of the boundary. An optimiser of ours then relaxed on r²SCAN's forces the forms that might be lowest, and the forms and saddles of the lowest routes, aiming at 0.03 eV/Å, on 5 k-points and with a Gaussian smearing of 0.25 eV. Those runs had no spin. For some lesser hop it found only a path that stays under the route's top, and no saddle. Hops in which atoms pass from site to site in a ring round the cell, or that take an antisite about half its width from the rest of the defect, were left out. Each relaxed hop was traced from end to end, in steps that move no atom by more than about 1 Å, so a short one may have no points but its ends and its top. No frequencies were calculated. Each energy is a single point on 30 k-points, with a search for lower electronic states, extrapolated from a smearing of 0.15 eV. There the program solves a few k-points and interpolates to the rest, and the search's trials take a coarser mesh. The other methods are such single points on r²SCAN's deciding structures, on 30 k-points, scaled to their own volume of NiAl: PBEsol (390 eV, lengths × 0.9993) and RPBE (390 eV, lengths × 1.0186). Lengths, charges and moments are r²SCAN's. A route is a chain of hops that carries C on without end, at least partly along the named direction, and its migration barrier is its highest point over that defect's lowest form. Each migration barrier counts from the lowest state in its own cell, so where the boundary binds the mover it can have a higher one than the crystal and still carry more.", "known_errors": "In random cases without a gap, a second search, twice as hard and on another potential, changed the easiest direction's value by 0.03 eV on average (2% of the mean value), and by over 0.1 eV in 4 of 32, and the other direction's by 0.02 eV on average (1% of the mean value), and by over 0.1 eV in 3 of 32. In tests, mostly of metals' grain boundaries, a new search in a cell of about twice the area changed the easiest direction's value by 0.15 eV on average (8% of the mean value), and by over 0.1 eV in 7 of 12, and the other direction's by 0.13 eV on average (6% of the mean value), and by over 0.1 eV in 3 of 11. One ordered boundary or interface at 0 K isn't a real one, which is more disordered and has many routes.", "lab_check": "Too few measurements could be compared to pass or fail our migration barriers in conducting compounds. The mean error of r²SCAN was 1.56 eV for 3 loosely measured activation energies of guests in films of TiN (205% of their size, with all of ours too high). Such measurements disagree widely, and a film may have open gaps between its grains.", "clean_boundary": {"method": "r²SCAN", "crystal": "CsCl type", "sigma": 9, "disorientation_deg": 38.94, "energy_J_m2": 1.198, "excess_volume_A": 0.5, "roomiest_hole_radius_A": 2.11, "roomiest_hole_radius_in_the_bulk_A": 1.6, "repeat_in_coincidence_cells": 1, "found_by": "A search of 5,180 trials on interatomic potentials, ranked by the learned PET-MAD, varied the grains' slide, the boundary's number of atoms and its repeat, at the crystal's composition. r²SCAN relaxed the lowest candidates, and this is the lowest of those that ended soundly, or the simplest that ties with it. Another form lies within 3% of its energy."}, "in_the_perfect_crystal": [{"defect": "C as an interstitial", "searched": {"PET-MAD": {"starts": 23, "forms": 2, "paths": 14}, "r²SCAN": {"forms": 2, "paths": 1}}, "forms": [{"form": "A", "C": {"neighbours_A": {"Al": [1.86, 1.86], "Ni": [1.95, 1.95, 1.95, 1.95]}, "next_atom_beyond_those_A": 3.22, "Voronoi_volume_A3": 7.1}, "over_the_lowest_form_eV": {"r²SCAN": 0.0}}, {"form": "B", "C": {"neighbours_A": {"Ni": [1.8, 1.8], "Al": [2.04, 2.04, 2.04, 2.04]}, "next_atom_beyond_those_A": 3.25, "Voronoi_volume_A3": 7.5, "Bader_charge_e": -2.45}, "over_the_lowest_form_eV": {"r²SCAN": 0.06}}], "main_hops": [{"hop": 1, "between_forms": ["B", "A"], "atoms_that_move_A": [["C", 1.43]], "C_at_the_top": {"neighbours_A": {"Ni": [1.85, 1.85], "Al": [1.92, 1.92]}, "next_atom_beyond_those_A": 2.41, "Voronoi_volume_A3": 7.9, "Bader_charge_e": -2.1}, "top_over_its_two_ends_eV": {"r²SCAN": [0.37, 0.43]}, "top_over_the_lowest_form_eV": {"r²SCAN": 0.43}}], "lowest_route_in_any_direction": {"hops_in_a_repeat": 2, "repeat_A": 2.86, "highest_hop": 1, "migration_barrier_eV": {"r²SCAN": 0.43, "PBEsol": 0.42, "RPBE": 0.41}}}], "at_the_boundary": [{"defect": "C as an interstitial", "searched": {"PET-MAD": {"starts": 125, "forms": 33, "paths": 289}, "r²SCAN": {"forms": 6, "paths": 5, "further_tops_looked_at": 11}}, "forms": [{"form": "A", "C": {"height_A": 1.37, "neighbours_A": {"Ni": [1.91, 1.96], "Al": [1.99, 2.01, 2.13, 2.19]}, "next_atom_beyond_those_A": 3.2, "Voronoi_volume_A3": 9.1, "Bader_charge_e": -2.35}, "over_the_lowest_form_eV": {"r²SCAN": 0.0}}, {"form": "B", "C": {"height_A": 1.6, "neighbours_A": {"Ni": [1.84, 1.91], "Al": [2.02, 2.03, 2.04, 2.1]}, "next_atom_beyond_those_A": 3.11, "Voronoi_volume_A3": 8.2, "Bader_charge_e": -2.37}, "over_the_lowest_form_eV": {"r²SCAN": 0.04}}, {"form": "C", "C": {"height_A": 0.33, "neighbours_A": {"Ni": [1.86], "Al": [2.0, 2.0, 2.1, 2.1, 2.12]}, "next_atom_beyond_those_A": 3.11, "Voronoi_volume_A3": 8.6, "Bader_charge_e": -2.76}, "over_the_lowest_form_eV": {"r²SCAN": 0.07}}, {"form": "D", "C": {"height_A": 0.62, "neighbours_A": {"Ni": [1.81, 2.0], "Al": [1.95, 2.11, 2.14, 2.21]}, "next_atom_beyond_those_A": 3.24, "Voronoi_volume_A3": 9.4, "Bader_charge_e": -2.28}, "over_the_lowest_form_eV": {"r²SCAN": 0.29}}, {"form": "E", "C": {"height_A": 0.47, "neighbours_A": {"Ni": [1.82, 1.97, 2.1], "Al": [1.92, 2.17, 2.19, 2.25]}, "next_atom_beyond_those_A": 2.92, "Voronoi_volume_A3": 8.0, "Bader_charge_e": -2.19}, "over_the_lowest_form_eV": {"r²SCAN": 0.55}}, {"form": "F", "C": {"height_A": 0.66, "neighbours_A": {"Ni": [1.79, 1.96, 1.98], "Al": [1.94, 2.17, 2.17]}, "next_atom_beyond_those_A": 3.03, "Voronoi_volume_A3": 8.5, "Bader_charge_e": -1.83}, "atoms_between_sites": ["Al", "C"], "host_atoms_well_off_their_sites": 1, "over_the_lowest_form_eV": {"r²SCAN": 0.76}}], "main_hops": [{"hop": 1, "between_forms": ["C", "D"], "atoms_that_move_A": [["C", 2.12]], "C_at_the_top": {"height_A": 0.49, "neighbours_A": {"Ni": [1.9, 2.22, 2.45], "Al": [1.94, 1.98, 2.0]}, "next_atom_beyond_those_A": 3.0, "Voronoi_volume_A3": 10.2, "Bader_charge_e": -2.12}, "top_over_its_two_ends_eV": {"r²SCAN": [0.59, 0.37]}, "top_over_the_lowest_form_eV": {"r²SCAN": 0.66}}, {"hop": 2, "between_forms": ["B", "C"], "atoms_that_move_A": [["C", 1.94]], "C_at_the_top": {"height_A": 0.99, "neighbours_A": {"Al": [1.96, 2.0, 2.11], "Ni": [2.1, 2.2]}, "next_atom_beyond_those_A": 2.56, "Voronoi_volume_A3": 9.3, "Bader_charge_e": -2.24}, "top_over_its_two_ends_eV": {"r²SCAN": [0.64, 0.61]}, "top_over_the_lowest_form_eV": {"r²SCAN": 0.68}}, {"hop": 3, "between_forms": ["B", "F"], "atoms_that_move_A": [["C", 1.43]], "C_at_the_top": {"height_A": 0.65, "neighbours_A": {"Ni": [1.84, 1.98, 2.03], "Al": [1.94, 1.99]}, "next_atom_beyond_those_A": 2.54, "Voronoi_volume_A3": 8.8, "Bader_charge_e": -1.78}, "top_over_its_two_ends_eV": {"r²SCAN": [0.78, 0.06]}, "top_over_the_lowest_form_eV": {"r²SCAN": 0.82}}, {"hop": 4, "between_forms": ["E", "D"], "atoms_that_move_A": [["C", 2.45]], "C_at_the_top": {"height_A": 0.6, "neighbours_A": {"Ni": [1.85, 1.98], "Al": [1.94, 1.97, 2.01]}, "next_atom_beyond_those_A": 2.71, "Voronoi_volume_A3": 9.2, "Bader_charge_e": -2.09}, "top_over_its_two_ends_eV": {"r²SCAN": [0.35, 0.61]}, "top_over_the_lowest_form_eV": {"r²SCAN": 0.9}}, {"hop": 5, "between_forms": ["E", "F"], "atoms_that_move_A": [["C", 1.57]], "C_at_the_top": {"height_A": 0.27, "neighbours_A": {"Ni": [1.78, 1.89], "Al": [1.99, 2.05, 2.05]}, "next_atom_beyond_those_A": 2.54, "Voronoi_volume_A3": 8.4, "Bader_charge_e": -2.1}, "top_over_its_two_ends_eV": {"r²SCAN": [0.44, 0.23]}, "top_over_the_lowest_form_eV": {"r²SCAN": 0.99}}], "lowest_route_along_[1-10]": {"hops_in_a_repeat": 3, "repeat_A": {"[1-10]": 4.05, "[11-4]": 0.0}, "highest_hop": 1, "migration_barrier_eV": {"r²SCAN": 0.66, "PBEsol": 0.71, "RPBE": 0.6}}, "lowest_route_along_[11-4]": {"hops_in_a_repeat": 5, "repeat_A": {"[1-10]": 2.03, "[11-4]": 6.08}, "highest_hop": 5, "migration_barrier_eV": {"r²SCAN": 0.99, "PBEsol": 0.9, "RPBE": 0.88}}}], "result": {"in the perfect crystal": {"migration_barrier_eV": {"r²SCAN": 0.43, "PBEsol": 0.42, "RPBE": 0.41}}, "along [1-10]": {"migration_barrier_eV": {"r²SCAN": 0.66, "PBEsol": 0.71, "RPBE": 0.6}}, "along [11-4]": {"migration_barrier_eV": {"r²SCAN": 0.99, "PBEsol": 0.9, "RPBE": 0.88}}, "segregation_energy_eV_negative_if_bound": {"r²SCAN": -1.14, "PBEsol": -1.06, "RPBE": -0.98}, "easiest_top_over_the_lowest_state_in_the_perfect_crystal_eV": {"r²SCAN": -0.48, "PBEsol": -0.35, "RPBE": -0.38}, "easiest_direction_less_the_perfect_crystal_eV": {"r²SCAN": 0.23, "PBEsol": 0.29, "RPBE": 0.19}, "agreement": "The methods agree on the sign. In r²SCAN, PBEsol and RPBE the migration barrier is higher along the boundary. They span 0.10 eV, or 34% of the largest.", "with_the_segregation_energy_counted": {"about": "That difference plus the segregation energy is the change in the activation energy of the flux that this defect carries, while it's dilute and in equilibrium with the perfect crystal. A strongly bound one soon fills its sites, and then gains less. Another defect may carry more.", "easiest_direction_less_the_perfect_crystal_eV": {"r²SCAN": -0.91, "PBEsol": -0.77, "RPBE": -0.78}, "agreement": "The methods agree on the sign. In r²SCAN, PBEsol and RPBE that flux has a lower activation energy along the boundary. They span 0.14 eV, or 15% of the largest."}, "log10_rates": {"about": "The common logarithm of (kT/h) exp(−E/kT), per second, with that migration barrier as E. The prefactor is assumed, and entropies and correlation are left out, so it may be off by a few powers of ten. It's for a defect that is already there.", "at_100_C": {"easiest direction": {"r²SCAN": 4.0, "PBEsol": 3.3, "RPBE": 4.8, "spread": 1.5}, "perfect crystal": {"r²SCAN": 7.1, "PBEsol": 7.2, "RPBE": 7.4, "spread": 0.3}}, "at_400_C": {"easiest direction": {"r²SCAN": 8.2, "PBEsol": 7.8, "RPBE": 8.7, "spread": 0.9}, "perfect crystal": {"r²SCAN": 9.9, "PBEsol": 10.0, "RPBE": 10.1, "spread": 0.2}}}}, "structures": {"of": "C as an interstitial, at the boundary, relaxed in r²SCAN", "cell_A": [[6.075, 6.075, 0.0], [-6.075, 6.075, 0.0], [0.0, 0.0, 27.7289]], "boundary_at_z_A": 13.86, "symbols": "Al Ni Ni Ni Ni Al Al Al Ni Ni Ni Ni Al Al Al Ni Ni Ni Ni Al Al Al Ni Al Ni Al Ni Al Ni Al Ni Al Ni Al Ni Al Ni Al Ni Al Ni Al Ni Ni Al Al Al Ni Ni Al Ni Al Ni Al Ni Al Ni Al Ni Al Ni Al Ni Al Ni Al Ni Al Ni Al Al Ni Al Ni Al Ni Al Ni Al Ni Al Ni Al Ni Al Ni Al Ni Al Ni Al Ni Ni Al Al Al Ni Ni Al Ni Al Ni Al Ni Al Ni Al Ni Al Ni Al Ni Al Ni Al Ni Al Ni Al Al Ni Al Ni Al Ni Al Ni Al Ni Al Ni Al Ni Al Ni Al Ni Al Ni Al Ni Ni Al Al Al Ni Ni Al Ni Al Ni Al Ni Al Ni Al Ni Al Ni Al Ni Al Ni Al Ni Al Ni Al C", "lowest_form_A": [[2.02, 10.37, 0.31], [2.02, 8.18, 1.28], [-0.0, 6.52, 1.34], [-0.0, 10.44, 26.16], [2.02, 12.04, 26.34], [-0.0, 8.34, 27.45], [2.02, 6.4, 27.49], [4.05, 4.29, 0.31], [4.05, 2.11, 1.28], [2.02, 0.44, 1.34], [2.02, 4.37, 26.16], [4.05, 5.97, 26.34], [2.02, 2.27, 27.45], [4.05, 0.33, 27.49], [6.08, 10.37, 0.31], [6.08, 8.18, 1.28], [4.05, 6.52, 1.34], [4.05, 10.44, 26.16], [6.08, 12.04, 26.34], [4.05, 8.34, 27.45], [6.08, 6.4, 27.49], [0.0, 11.65, 2.28], [2.03, 10.27, 2.74], [0.0, 8.8, 2.74], [2.03, 7.65, 3.66], [0.0, 6.25, 4.0], [0.01, 10.86, 4.53], [2.03, 9.58, 5.03], [0.01, 8.22, 5.43], [2.04, 6.86, 5.95], [2.04, 11.6, 6.4], [0.02, 10.24, 6.9], [2.04, 8.88, 7.39], [0.02, 7.55, 7.83], [2.05, 6.18, 8.36], [2.05, 10.91, 8.78], [0.03, 9.6, 9.29], [2.05, 8.17, 9.78], [0.01, 6.81, 10.14], [0.02, 11.64, 10.87], [2.05, 10.17, 11.08], [0.03, 8.86, 11.6], [2.03, 7.78, 12.35], [0.02, 6.12, 12.45], [2.08, 9.91, 13.56], [0.0, 11.81, 13.62], [0.22, 7.77, 14.09], [0.07, 10.08, 15.19], [2.05, 11.73, 15.22], [2.05, 6.56, 16.13], [0.11, 7.98, 16.59], [2.08, 9.47, 16.65], [-0.02, 10.6, 17.57], [2.01, 12.02, 17.88], [2.01, 7.39, 18.37], [-0.02, 8.65, 18.92], [2.0, 10.03, 19.3], [-0.02, 11.38, 19.84], [-0.02, 6.63, 20.29], [2.01, 8.0, 20.77], [-0.02, 9.34, 21.28], [2.01, 10.67, 21.71], [-0.0, 12.04, 22.24], [-0.01, 7.31, 22.66], [2.01, 8.62, 23.17], [-0.01, 10.04, 23.65], [2.02, 11.39, 24.03], [2.02, 6.58, 24.75], [-0.01, 8.04, 24.96], [2.02, 9.35, 25.51], [2.03, 5.57, 2.28], [4.05, 4.19, 2.74], [2.03, 2.73, 2.74], [4.06, 1.57, 3.65], [2.03, 0.17, 4.0], [2.03, 4.79, 4.53], [4.06, 3.5, 5.03], [2.03, 2.15, 5.44], [4.06, 0.78, 5.94], [4.06, 5.52, 6.41], [2.04, 4.16, 6.91], [4.07, 2.81, 7.39], [2.04, 1.47, 7.83], [4.07, 0.11, 8.34], [4.07, 4.83, 8.8], [2.04, 3.52, 9.3], [4.07, 2.11, 9.75], [2.05, 0.74, 10.14], [2.05, 5.56, 10.87], [4.08, 4.07, 11.14], [2.04, 2.76, 11.64], [4.08, 1.66, 12.18], [2.04, 0.11, 12.47], [4.02, 3.67, 13.66], [2.06, 5.68, 13.61], [1.88, 1.78, 14.18], [1.97, 3.96, 15.16], [4.06, 5.62, 15.18], [4.04, 0.71, 16.07], [1.92, 1.89, 16.64], [3.94, 3.39, 16.78], [1.96, 4.52, 17.52], [4.03, 5.93, 17.89], [4.02, 1.28, 18.41], [2.0, 2.58, 18.92], [4.04, 3.93, 19.3], [2.01, 5.31, 19.82], [2.0, 0.56, 20.3], [4.04, 1.91, 20.79], [2.02, 3.27, 21.27], [4.04, 4.61, 21.7], [2.01, 5.96, 22.23], [2.02, 1.24, 22.66], [4.04, 2.55, 23.18], [2.02, 3.97, 23.65], [4.04, 5.33, 24.02], [4.04, 0.5, 24.75], [2.02, 1.97, 24.96], [4.05, 3.28, 25.51], [4.05, 11.65, 2.28], [6.08, 10.27, 2.74], [4.05, 8.8, 2.74], [6.08, 7.65, 3.66], [4.06, 6.24, 4.01], [4.06, 10.87, 4.53], [6.08, 9.58, 5.03], [4.06, 8.22, 5.44], [6.08, 6.86, 5.95], [6.08, 11.59, 6.4], [4.06, 10.24, 6.9], [6.08, 8.88, 7.39], [4.07, 7.54, 7.84], [6.1, 6.18, 8.35], [6.09, 10.91, 8.78], [4.07, 9.59, 9.29], [6.1, 8.17, 9.76], [4.08, 6.82, 10.15], [4.07, 11.62, 10.86], [6.1, 10.15, 11.08], [4.06, 8.85, 11.63], [6.07, 7.77, 12.3], [4.06, 6.16, 12.47], [6.06, 9.88, 13.57], [4.07, 11.83, 13.62], [4.05, 7.85, 14.16], [4.06, 10.04, 15.13], [6.06, 11.68, 15.26], [6.06, 6.56, 16.15], [4.05, 7.96, 16.59], [6.03, 9.43, 16.64], [4.05, 10.7, 17.48], [6.06, 12.02, 17.88], [6.04, 7.37, 18.41], [4.03, 8.7, 18.87], [6.06, 10.02, 19.31], [4.03, 11.38, 19.82], [4.03, 6.66, 20.26], [6.06, 8.0, 20.78], [4.04, 9.34, 21.25], [6.06, 10.68, 21.71], [4.04, 12.03, 22.23], [4.04, 7.31, 22.65], [6.07, 8.62, 23.17], [4.04, 10.03, 23.64], [6.06, 11.39, 24.03], [6.07, 6.58, 24.75], [4.04, 8.04, 24.96], [6.07, 9.35, 25.51], [-1.17, 8.62, 15.24]], "top_of_the_easiest_route_A": [[2.02, 10.37, 0.31], [2.02, 8.18, 1.28], [0.0, 6.52, 1.34], [0.0, 10.44, 26.16], [2.02, 12.04, 26.34], [0.0, 8.34, 27.45], [2.02, 6.4, 27.49], [4.05, 4.29, 0.31], [4.05, 2.11, 1.28], [2.02, 0.44, 1.34], [2.02, 4.37, 26.16], [4.05, 5.97, 26.34], [2.02, 2.27, 27.45], [4.05, 0.33, 27.49], [6.08, 10.37, 0.31], [6.08, 8.18, 1.28], [4.05, 6.52, 1.34], [4.05, 10.44, 26.16], [6.08, 12.04, 26.34], [4.05, 8.34, 27.45], [6.08, 6.4, 27.49], [0.0, 11.68, 2.28], [2.02, 10.29, 2.74], [0.0, 8.82, 2.74], [2.02, 7.68, 3.67], [-0.0, 6.28, 4.01], [0.0, 10.91, 4.53], [2.02, 9.62, 5.04], [-0.0, 8.27, 5.44], [2.02, 6.91, 5.97], [2.03, 11.65, 6.4], [0.0, 10.29, 6.91], [2.02, 8.94, 7.41], [0.0, 7.61, 7.86], [2.02, 6.27, 8.4], [2.03, 10.98, 8.78], [0.01, 9.68, 9.3], [2.02, 8.28, 9.79], [-0.01, 6.93, 10.21], [0.0, 11.73, 10.85], [2.03, 10.32, 11.13], [0.07, 8.98, 11.64], [2.04, 7.81, 12.31], [0.02, 6.17, 12.5], [2.06, 9.9, 13.6], [0.0, 11.78, 13.6], [0.12, 7.86, 14.18], [0.02, 10.03, 15.17], [2.01, 11.68, 15.24], [2.03, 6.59, 16.16], [-0.01, 7.92, 16.6], [2.02, 9.4, 16.64], [0.0, 10.52, 17.56], [2.02, 11.93, 17.9], [2.02, 7.33, 18.41], [-0.0, 8.6, 18.92], [2.02, 9.96, 19.34], [-0.0, 11.33, 19.84], [0.0, 6.58, 20.28], [2.02, 7.94, 20.79], [0.0, 9.3, 21.28], [2.02, 10.65, 21.72], [-0.01, 12.0, 22.24], [-0.0, 7.27, 22.66], [2.02, 8.6, 23.18], [-0.0, 10.02, 23.65], [2.02, 11.37, 24.03], [2.02, 6.56, 24.74], [-0.0, 8.03, 24.96], [2.02, 9.34, 25.52], [2.02, 5.6, 2.29], [4.05, 4.22, 2.74], [2.02, 2.75, 2.74], [4.05, 1.61, 3.66], [2.03, 0.21, 4.0], [2.02, 4.84, 4.54], [4.05, 3.55, 5.04], [2.03, 2.2, 5.42], [4.05, 0.83, 5.95], [4.06, 5.58, 6.41], [2.03, 4.23, 6.92], [4.05, 2.87, 7.38], [2.02, 1.54, 7.82], [4.05, 0.18, 8.35], [4.04, 4.91, 8.78], [2.03, 3.58, 9.32], [4.05, 2.17, 9.75], [2.02, 0.82, 10.12], [2.02, 5.61, 10.89], [4.09, 4.16, 11.05], [1.95, 2.81, 11.63], [4.2, 1.74, 12.25], [2.06, 0.31, 12.52], [4.22, 3.87, 13.58], [2.03, 5.75, 13.65], [1.35, 1.7, 14.36], [2.12, 3.79, 14.99], [4.0, 5.59, 15.24], [4.04, 0.46, 16.18], [2.0, 1.83, 16.66], [4.06, 3.31, 16.65], [2.01, 4.45, 17.42], [4.03, 5.87, 17.89], [4.04, 1.25, 18.41], [2.02, 2.56, 18.91], [4.05, 3.89, 19.31], [2.02, 5.24, 19.79], [2.02, 0.52, 20.29], [4.05, 1.87, 20.79], [2.02, 3.23, 21.26], [4.05, 4.56, 21.71], [2.02, 5.92, 22.22], [2.02, 1.21, 22.66], [4.05, 2.52, 23.18], [2.02, 3.94, 23.64], [4.04, 5.29, 24.03], [4.05, 0.48, 24.75], [2.02, 1.96, 24.97], [4.05, 3.26, 25.52], [4.05, 11.68, 2.29], [6.07, 10.29, 2.74], [4.05, 8.82, 2.74], [6.08, 7.69, 3.66], [4.05, 6.28, 4.0], [4.04, 10.91, 4.53], [6.08, 9.63, 5.04], [4.05, 8.27, 5.44], [6.08, 6.91, 5.95], [6.07, 11.65, 6.42], [4.05, 10.29, 6.91], [6.07, 8.95, 7.4], [4.04, 7.61, 7.85], [6.07, 6.25, 8.35], [6.08, 10.99, 8.8], [4.05, 9.68, 9.3], [6.06, 8.24, 9.76], [4.04, 6.92, 10.18], [4.06, 11.72, 10.88], [6.05, 10.21, 11.09], [4.0, 8.96, 11.64], [5.92, 7.77, 12.28], [4.02, 6.14, 12.48], [5.96, 9.94, 13.54], [4.04, 11.87, 13.65], [4.09, 7.84, 14.18], [4.02, 10.06, 15.16], [6.11, 11.68, 15.22], [6.02, 6.46, 16.2], [4.05, 7.93, 16.62], [6.07, 9.38, 16.55], [4.06, 10.52, 17.54], [6.07, 11.94, 17.87], [6.06, 7.32, 18.42], [4.04, 8.6, 18.92], [6.07, 9.97, 19.3], [4.05, 11.33, 19.83], [4.04, 6.59, 20.29], [6.07, 7.95, 20.79], [4.04, 9.3, 21.28], [6.07, 10.64, 21.71], [4.05, 12.0, 22.24], [4.04, 7.28, 22.66], [6.07, 8.6, 23.18], [4.04, 10.01, 23.65], [6.07, 11.36, 24.03], [6.07, 6.56, 24.75], [4.04, 8.03, 24.97], [6.07, 9.34, 25.52], [2.84, 2.46, 13.38]]}, "run_times": ["search for forms and paths on the learned potential PET-MAD (169 atoms): 2,795 s on 16 vCPUs (AMD EPYC).", "r²SCAN relaxations of forms, paths and saddles in the DFT code, 22 runs (129 to 169 atoms): 95 to 2,520 s each on 8 vCPUs (AMD EPYC, Intel Xeon).", "search for forms and paths on the learned potential PET-MAD, 13 runs (129 to 169 atoms): 3 to 767 s each on 8 vCPUs (AMD EPYC, Intel Xeon).", "r²SCAN single point, with a search for lower electronic states, in the DFT code, 11 runs (169 atoms): 45 to 60 s each on one H100.", "PBEsol stresses of the perfect crystal, for its lattice, in the DFT code (2 atoms): 5 s on 16 vCPUs (AMD EPYC).", "PBEsol single point, with a search for lower electronic states, in the DFT code, 6 runs (129 to 169 atoms): 21 to 27 s each on one H100.", "RPBE stresses of the perfect crystal, for its lattice, in the DFT code (2 atoms): 7 s on 16 vCPUs (AMD EPYC).", "RPBE single point, with a search for lower electronic states, in the DFT code, 6 runs (129 to 169 atoms): 19 to 28 s each on one H100.", "r²SCAN single point, with a search for lower electronic states, in the DFT code, 2 runs (128 to 168 atoms): 32 to 41 s each on one H200.", "PBEsol single point, with a search for lower electronic states, in the DFT code (168 atoms): 422 s on 16 vCPUs (AMD EPYC).", "RPBE single point, with a search for lower electronic states, in the DFT code (168 atoms): 373 s on 16 vCPUs (AMD EPYC).", "r²SCAN single point, with a search for lower electronic states, in the DFT code, 3 runs (129 atoms): 218 to 463 s each on 16 vCPUs (AMD EPYC 9R45, Intel Xeon).", "PBEsol single point, with a search for lower electronic states, in the DFT code (128 atoms): 17 s on one H200.", "RPBE single point, with a search for lower electronic states, in the DFT code (128 atoms): 20 s on one H200."]}